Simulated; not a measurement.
{"series": "Core-level shifts of the host's atoms around a guest on a site of Al next to Ti on a site of Al in wurtzite AlN", "what_changes": "the guest and the charge, and with them at times the shape or the kind of site", "about": "These values are gathered from the members' own records, and the series may have further members that aren't given here. A pair of members is compared in the methods that have both. The methods disagree on it if two put it in opposite orders, each by more than any stated margin, and it's otherwise too close to tell if one is within that margin. Signs are counted likewise. A percentage is null where the mean size is within the margin. Agreement between methods doesn't show that they're right.", "quantities": [{"quantity": "the N 1s shift of any N that is bonded to H, or else of the defect's own N, or else of the one whose bonds it changes most, or if our count of bonds finds none, of the one within 5.5 Å that has the largest initial-state shift, against its own site in the perfect crystal (or, if it's on none, the mean of the sites), in eV", "methods_and_checks": ["Each is a ΔSCF shift in VASP, with a whole core hole, on r²SCAN's structure in a cell of 160 sites, and is positive for a higher binding energy. A small v is a vacancy. This method missed its lab check: r²SCAN's shifts of hosts' atoms were a mean 56% off those measured for the same bonds at surfaces, at interfaces and in films, mostly too large at charged defects and too small at neutral ones, and its shifts of guests were 89% off. That of Si–H in silicon had the wrong sign, and no metal's line was checked."], "members": [{"member": "Be_Al–Ti_Al(0)", "note": "The N is on or near a site of its own, 1.9 Å from the nearest part of the defect, and has 1 Ti at 1.88 Å, 2 Al at 1.89 Å and 1 Be at 1.93 Å.", "r²SCAN": -0.18, "HSE06": -0.14, "PBEsol": -0.14}, {"member": "Ca_Al–Ti_Al(0)", "note": "The N is on or near a site of its own, 1.9 Å from the nearest part of the defect, and has 1 Ti at 1.85 Å, 2 Al at 1.87 Å and 1 Ca at 2.23 Å.", "r²SCAN": -0.29, "HSE06": -0.26, "PBEsol": -0.24}, {"member": "Ga_Al–Ti_Al(+1)", "note": "The N is on or near a site of its own, 1.9 Å from the nearest part of the defect, and has 2 Al at 1.91 Å, 1 Ti at 1.92 Å and 1 Ga at 1.99 Å.", "r²SCAN": 0.84, "HSE06": 0.88, "PBEsol": 0.84}, {"member": "Ge_Al–Ti_Al(-2)", "note": "The N is on or near a site of its own, 1.9 Å from the nearest part of the defect, and has 3 Al at 1.79 to 1.98 Å and 1 Ti at 1.89 Å.", "r²SCAN": -2.47, "HSE06": -2.53, "PBEsol": -2.28}, {"member": "Li_Al–Ti_Al(-1)", "note": "The N is on or near a site of its own, 1.8 Å from the nearest part of the defect, and has 1 Ti at 1.83 Å, 2 Al at 1.86 Å and 1 Li at 2.12 Å.", "r²SCAN": -0.9, "HSE06": -0.88, "PBEsol": -0.85}, {"member": "Mg_Al–Ti_Al(0)", "note": "The N is on or near a site of its own, 1.9 Å from the nearest part of the defect, and has 1 Ti at 1.87 Å, 2 Al at 1.88 Å and 1 Mg at 2.07 Å.", "r²SCAN": -0.11, "HSE06": -0.09, "PBEsol": -0.1}, {"member": "Sc_Al–Ti_Al(+1)", "note": "The N is on or near a site of its own, 1.9 Å from the nearest part of the defect, and has 1 Ti at 1.90 Å, 2 Al at 1.90 Å and 1 Sc at 2.08 Å.", "r²SCAN": 0.56, "HSE06": 0.61, "PBEsol": 0.57}], "agreement": {"margin": 0.1, "all methods": {"on_each_member's_sign": {"agree": 6, "disagree": 0, "too_close_to_tell": 1}, "on_each_pair's_order": {"agree": 19, "disagree": 0, "too_close_to_tell": 2}}, "HSE06 against r²SCAN": {"on_each_member's_sign": {"agree": 6, "disagree": 0, "too_close_to_tell": 1}, "on_each_pair's_order": {"agree": 20, "disagree": 0, "too_close_to_tell": 1}, "mean_difference": 0.02, "mean_absolute_difference_as_percent_of_the_mean_size": 4.9, "mean_absolute_difference_in_changes_between_members_as_percent_of_their_mean_size": 3.0}, "PBEsol against r²SCAN": {"on_each_member's_sign": {"agree": 6, "disagree": 0, "too_close_to_tell": 1}, "on_each_pair's_order": {"agree": 19, "disagree": 0, "too_close_to_tell": 2}, "mean_difference": 0.05, "mean_absolute_difference_as_percent_of_the_mean_size": 6.5, "mean_absolute_difference_in_changes_between_members_as_percent_of_their_mean_size": 5.3}}}]}